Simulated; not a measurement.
{"formula": "Y2(SeO3)3", "space_group": "P-1", "property": "dielectric response", "method": {"name": "r²SCAN perturbation theory, at 0 K", "program": "dft", "known_error": "In our tests against measurements, in r²SCAN, electronic permittivities of main-group and closed-shell compounds were typically 4% too high (65 crystals), and static ones under 20 were 4% off (85, mostly measured at room temperature)."}, "notes": ["The indices and the reflectance, at normal incidence, hold well below the gap and above the vibrations, and the polarisability is by Clausius and Mossotti's relation. A single permittivity is a mean over directions, and the single index and the reflectance follow from the mean electronic permittivity. The principal indices are listed lowest first, and the birefringence is their spread.", "Tensors have x along a and y in the plane of a and b, and a Born tensor is that of the atom at its site's listed position, with a row for each direction of the field. An element's sites are numbered in the structure's order.", "The listed frequencies are harmonic, at Γ and transverse, with each degenerate set given once. Stability away from Γ wasn't calculated.", "The remaining notes are on the crystal's structure and ground state.", "The gap in r²SCAN is typically 20 to 30% too narrow, by our tests."], "caution": "The crystal's structure or ground state is in some doubt; see the notes after the results.", "values": {"static_permittivity": 8.52, "electronic_permittivity": 3.31, "ionic_permittivity": 5.21, "refractive_index": 1.82, "principal_refractive_indices": [1.756, 1.807, 1.894], "birefringence": 0.138, "reflectance_below_the_gap": 0.085, "electronic_polarisability_Å3_per_formula_unit": 22.3, "static_permittivity_tensor": [[8.24, 0.02, -0.09], [0.02, 7.46, -1.42], [-0.09, -1.42, 9.85]], "electronic_permittivity_tensor": [[3.27, 0, -0.05], [0, 3.13, -0.14], [-0.05, -0.14, 3.54]], "born_charges_e": [{"site": "Y1", "mean": 4.07, "tensor": [[4.11, 0.02, -0.01], [-0.13, 3.96, 0.29], [-0.07, -0.29, 4.13]]}, {"site": "Y2", "mean": 4.14, "tensor": [[4.06, 0, -0.24], [0.1, 4.07, -0.42], [0.11, -0.28, 4.27]]}, {"site": "Se1", "mean": 2.57, "tensor": [[1.69, 0.03, -0.3], [-0.04, 2.77, 0.1], [-0.39, -0.1, 3.26]]}, {"site": "Se2", "mean": 2.8, "tensor": [[3.02, 0.1, 0.16], [0.02, 1.86, -0.76], [0.01, -0.43, 3.53]]}, {"site": "Se3", "mean": 2.72, "tensor": [[2.87, -0.15, -0.22], [0.01, 2.5, -0.66], [-0.16, -0.59, 2.78]]}, {"site": "O1", "mean": -1.86, "tensor": [[-0.95, 0.1, -0.1], [0.42, -2.41, 0.74], [-0.49, 0.68, -2.24]]}, {"site": "O2", "mean": -1.85, "tensor": [[-2.72, 0.37, 0.73], [-0.05, -0.94, 0.06], [0.41, -0.32, -1.89]]}, {"site": "O3", "mean": -1.76, "tensor": [[-0.9, -0.06, -0.01], [-0.44, -2.66, -0.34], [-0.24, -0.07, -1.71]]}, {"site": "O4", "mean": -1.64, "tensor": [[-1.37, 0.03, 0.49], [0.12, -0.93, -0.34], [1.02, -0.33, -2.6]]}, {"site": "O5", "mean": -1.91, "tensor": [[-2.71, 0.15, 0.94], [-0.29, -0.89, 0.13], [0.37, -0.24, -2.14]]}, {"site": "O6", "mean": -1.88, "tensor": [[-0.98, -0.11, 0.02], [-0.08, -2.53, 0.79], [-0.03, 1.43, -2.15]]}, {"site": "O7", "mean": -1.65, "tensor": [[-0.84, -0.01, 0.06], [-0.1, -2.88, 0.07], [0.16, 1.13, -1.22]]}, {"site": "O8", "mean": -1.88, "tensor": [[-2.65, -0.39, -0.75], [0.04, -0.93, 0.04], [-0.29, -0.42, -2.07]]}, {"site": "O9", "mean": -1.87, "tensor": [[-2.65, -0.07, -0.77], [0.4, -0.99, 0.3], [-0.4, -0.18, -1.97]]}], "infrared_active_frequencies_cm-1": [87, 94, 104, 115, 118, 134, 138, 152, 165, 168, 179, 194, 200, 206, 216, 223, 237, 249, 265, 271, 298, 321, 334, 346, 380, 391, 435, 458, 491, 505, 670, 686, 725, 745, 777, 826, 843, 873, 891], "permittivity_that_each_adds": [0.14, 0.14, 0.01, 0.05, 0.04, 0.09, 0.08, 0.06, 0.18, 0.21, 0.19, 0.27, 0.76, 0.11, 0.08, 0.23, 0.45, 0.11, 0.09, 0.21, 0.13, 0.1, 0.09, 0.0, 0.07, 0.12, 0.04, 0.23, 0.01, 0.08, 0.32, 0.19, 0.01, 0.03, 0.13, 0.01, 0.03, 0.07, 0.01], "other_optical_frequencies_cm-1": [56, 63, 78, 84, 94, 96, 111, 128, 132, 139, 152, 155, 161, 165, 171, 184, 207, 215, 233, 236, 256, 258, 270, 292, 348, 352, 374, 400, 418, 430, 465, 483, 507, 668, 712, 726, 743, 769, 783, 827, 885, 896], "highest_polar_longitudinal_frequency_cm-1": 926}, "structure": {"cell": {"a": 7.026, "b": 8.078, "c": 8.993, "alpha": 71.35, "beta": 70, "gamma": 66.05}, "sites": [["Y", "2i", 0.1656, 0.2721, 0.4102], ["Y", "2i", 0.2408, 0.7372, 0.798], ["Se", "2i", 0.0739, 0.2245, 0.8014], ["Se", "2i", 0.3529, 0.2501, 0.0345], ["Se", "2i", 0.3876, 0.7605, 0.4129], ["O", "2i", 0.0167, 0.5945, 0.3495], ["O", "2i", 0.0941, 0.2874, 0.15], ["O", "2i", 0.1395, 0.0585, 0.6946], ["O", "2i", 0.1474, 0.7931, 0.0534], ["O", "2i", 0.1575, 0.7496, 0.5605], ["O", "2i", 0.33, 0.4354, 0.8826], ["O", "2i", 0.3433, 0.9867, 0.3459], ["O", "2i", 0.4335, 0.3058, 0.1662], ["O", "2i", 0.4664, 0.2926, 0.448]], "relaxed_in": "r²SCAN", "starting_structure": "a guess, made by putting other elements into another crystal's structure, and relaxing or resizing it with learned potentials"}, "ground_state": {"method": "r²SCAN", "program": "dft", "energy_above_hull_meV_per_atom": 0, "magnetic_order": "none"}, "notes_on_the_results": {"notes": ["Of the 5.21 that the ions add to the mean permittivity, 0.76 comes from the vibration at 200 cm⁻¹ (kinetic energy 51% O, 33% Y and 17% Se) and 0.45 from that at 237 cm⁻¹ (61% Y and 30% O). The lowest vibration that adds 0.1 or more is at 87 cm⁻¹ (54% Se, 34% O and 12% Y), and adds 0.14. The polar vibrations' mean frequency, weighted by what each adds and taken over inverse squares, is 198 cm⁻¹.", "The lowest optical vibration's kinetic energy is 42% Se, 33% Y and 26% O, and the highest one's 89% O and 10% Se.", "The structure's symmetry forbids piezoelectricity.", "The remaining notes are on the crystal's structure and ground state.", "Learned potentials relaxed some other structures of this formula and put them higher, and DFT didn't calculate them, so one may still be lower."]}, "run_times": {"this_property": ["r²SCAN DFPT Γ-point phonons, permittivity and Born charges with their ground state (28 atoms, 24 k-points, further k-points of its own for the field's response): 2.2 min on 16 vCPUs (Intel Xeon)."]}}